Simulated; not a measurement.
{"formula": "Mg4P6ON12", "space_group": "I-43m", "property": "phonon spectrum", "method": {"name": "harmonic phonons by finite displacements in r²SCAN", "program": "The DFT code for the forces and phonopy 4.13 for the interpolation, with our own scripts for the force constants and sums", "known_error": "In our tests of r²SCAN on insulators without moments, the highest optical frequency at Γ, without any longitudinal shift, was typically 1.3% from the measured one (91 crystals) and the entropy at 298 K 1.2% (62), with nine in ten within about 6 and 4%, but one soft polar mode was 30% too low."}, "notes": ["The force constants are from frozen waves at 5 distinct wavevectors, on a superlattice that is at least 16 Å across.", "The LO–TO splitting is from Born charges and ε∞ found by perturbation theory with r²SCAN.", "The optical frequencies at Γ are without the shift of the longitudinal modes.", "The sums over the modes are given whether or not the crystal survives to each temperature, and leave out anharmonicity and thermal expansion.", "An instability between the calculated wavevectors could be missed, as could a weak one to a uniform strain.", "The Debye temperature is that of a Debye spectrum with the same mean frequency, and can lie far from the usual one, which rests on the sound waves.", "The dispersion's lines are in the reciprocal axes of the conventional cell, and run from Γ up to the wave that doubles the primitive cell. A point with * is interpolated, which is least sure for the lowest branches, and can make a real mode imaginary. At ζ = 0 the longitudinal modes have their shift for that direction.", "The remaining notes are on the crystal's structure and ground state.", "The gap in r²SCAN is typically 20 to 30% too narrow, by our tests."], "structure": {"cell": {"a": 8.091}, "sites": [["Mg", "8c", 0.1487, 0.1487, 0.1487], ["P", "12d", 0.25, 0.5, 0], ["O", "2a", 0, 0, 0], ["N", "24g", 0.139, 0.139, 0.4056]], "relaxed_in": "r²SCAN", "starting_structure": "a guess, made by putting other elements into another crystal's structure, and relaxing or resizing it with learned potentials"}, "values": {"has_imaginary_modes": false, "highest_frequency_cm-1": 1178, "optical_frequencies_at_gamma_cm-1": [177, 177, 177, 233, 233, 233, 275, 275, 275, 290, 290, 291, 291, 291, 294, 314, 314, 314, 349, 386, 386, 386, 406, 406, 406, 408, 408, 460, 460, 460, 461, 521, 521, 521, 576, 576, 576, 595, 595, 595, 673, 673, 745, 754, 754, 754, 791, 791, 876, 876, 876, 927, 927, 927, 978, 1031, 1031, 1031, 1036, 1036, 1036, 1120, 1120, 1144, 1144, 1144], "highest_longitudinal_frequency_at_gamma_cm-1": 1178, "frequencies_at_zone_boundary_cm-1": {"N": [120, 135, 157, 164, 195, 202, 219, 228, 243, 245, 248, 252, 258, 267, 276, 280, 290, 306, 322, 336, 352, 363, 364, 387, 399, 406, 407, 414, 427, 431, 444, 457, 478, 480, 497, 507, 529, 535, 560, 589, 592, 593, 620, 672, 692, 736, 745, 762, 785, 805, 828, 852, 878, 879, 886, 939, 959, 1000, 1005, 1021, 1033, 1044, 1048, 1107, 1121, 1144, 1150, 1158, 1172], "H": [174, 174, 174, 179, 179, 179, 242, 242, 242, 246, 246, 249, 249, 249, 311, 311, 311, 351, 351, 353, 353, 353, 357, 357, 357, 379, 392, 392, 392, 442, 442, 442, 482, 482, 482, 494, 544, 544, 572, 572, 572, 617, 617, 617, 724, 733, 733, 818, 818, 818, 834, 834, 834, 890, 922, 922, 922, 1012, 1012, 1012, 1043, 1043, 1043, 1082, 1148, 1148, 1162, 1162, 1162]}, "dispersion_cm-1": {"(ζ, 0, 0)": {"ζ = 0": [0, 0, 0, 177, 177, 177, 233, 233, 242, 275, 275, 276, 290, 290, 291, 291, 291, 294, 314, 314, 316, 349, 386, 386, 386, 406, 406, 408, 408, 433, 460, 460, 461, 461, 521, 521, 521, 576, 576, 589, 595, 595, 626, 673, 673, 745, 754, 754, 754, 791, 791, 876, 876, 900, 927, 927, 940, 978, 1031, 1031, 1036, 1036, 1036, 1120, 1120, 1144, 1144, 1144, 1178], "ζ = 1/2": [114, 114, 166, 174, 191, 191, 228, 230, 230, 239, 239, 261, 261, 276, 287, 295, 295, 323, 331, 331, 345, 360, 365, 369, 369, 407, 411, 411, 432, 441, 442, 463, 463, 480, 490, 490, 544, 565, 572, 572, 586, 608, 608, 643, 707, 738, 738, 783, 783, 805, 818, 855, 855, 892, 929, 929, 935, 992, 1019, 1019, 1039, 1043, 1043, 1099, 1130, 1151, 1152, 1152, 1172], "ζ = 1": [174, 174, 174, 179, 179, 179, 242, 242, 242, 246, 246, 249, 249, 249, 311, 311, 311, 351, 351, 353, 353, 353, 357, 357, 357, 379, 392, 392, 392, 442, 442, 442, 482, 482, 482, 494, 544, 544, 572, 572, 572, 617, 617, 617, 724, 733, 733, 818, 818, 818, 834, 834, 834, 890, 922, 922, 922, 1012, 1012, 1012, 1043, 1043, 1043, 1082, 1148, 1148, 1162, 1162, 1162]}, "(ζ, ζ, 0)": {"ζ = 0": [0, 0, 0, 177, 177, 177, 233, 233, 242, 275, 275, 276, 290, 290, 291, 291, 291, 294, 314, 314, 316, 349, 386, 386, 386, 406, 406, 408, 408, 433, 460, 460, 461, 461, 521, 521, 521, 576, 576, 589, 595, 595, 626, 673, 673, 745, 754, 754, 754, 791, 791, 876, 876, 900, 927, 927, 940, 978, 1031, 1031, 1036, 1036, 1036, 1120, 1120, 1144, 1144, 1144, 1178], "ζ = 1/4*": [69, 84, 137, 180, 182, 189, 223, 225, 235, 246, 251, 263, 268, 279, 279, 292, 296, 318, 322, 328, 342, 360, 374, 374, 395, 407, 408, 413, 420, 426, 447, 460, 467, 475, 504, 518, 519, 566, 569, 587, 589, 597, 623, 672, 682, 741, 748, 758, 769, 797, 808, 865, 875, 888, 912, 934, 952, 985, 1021, 1025, 1035, 1042, 1044, 1112, 1120, 1144, 1147, 1153, 1175], "ζ = 1/2": [120, 135, 157, 164, 195, 202, 219, 228, 243, 245, 248, 252, 258, 267, 276, 280, 290, 306, 322, 336, 352, 363, 364, 387, 399, 406, 407, 414, 427, 431, 444, 457, 478, 480, 497, 507, 529, 535, 560, 589, 592, 593, 620, 672, 692, 736, 745, 762, 785, 805, 828, 852, 878, 879, 886, 939, 959, 1000, 1005, 1021, 1033, 1044, 1048, 1107, 1121, 1144, 1150, 1158, 1172]}, "(ζ, ζ, ζ)": {"ζ = 0": [0, 0, 0, 177, 177, 177, 233, 233, 242, 275, 275, 276, 290, 290, 291, 291, 291, 294, 314, 314, 316, 349, 386, 386, 386, 406, 406, 408, 408, 433, 460, 460, 461, 461, 521, 521, 521, 576, 576, 589, 595, 595, 626, 673, 673, 745, 754, 754, 754, 791, 791, 876, 876, 900, 927, 927, 940, 978, 1031, 1031, 1036, 1036, 1036, 1120, 1120, 1144, 1144, 1144, 1178], "ζ = 1/2": [142, 142, 142, 178, 178, 199, 199, 199, 250, 250, 250, 251, 251, 273, 273, 273, 310, 328, 328, 328, 361, 361, 364, 379, 400, 400, 400, 424, 424, 424, 454, 454, 454, 522, 522, 522, 527, 527, 527, 547, 590, 590, 674, 674, 674, 744, 744, 744, 804, 804, 804, 881, 881, 881, 887, 887, 986, 1008, 1008, 1008, 1026, 1049, 1049, 1120, 1120, 1120, 1163, 1163, 1163], "ζ = 1": [174, 174, 174, 179, 179, 179, 242, 242, 242, 246, 246, 249, 249, 249, 311, 311, 311, 351, 351, 353, 353, 353, 357, 357, 357, 379, 392, 392, 392, 442, 442, 442, 482, 482, 482, 494, 544, 544, 572, 572, 572, 617, 617, 617, 724, 733, 733, 818, 818, 818, 834, 834, 834, 890, 922, 922, 922, 1012, 1012, 1012, 1043, 1043, 1043, 1082, 1148, 1148, 1162, 1162, 1162]}}, "density_of_states": {"bin_width_cm-1": 100, "percent_of_modes": [1, 8, 16, 13, 14, 10, 4, 6, 8, 5, 8, 8]}, "mean_frequency_cm-1": 579, "mean_frequency_by_element_cm-1": {"Mg": 307, "P": 596, "O": 375, "N": 679}, "debye_temperature_of_the_mean_frequency_K": 1112, "widest_gap_cm-1": 33, "branch_groups": [{"branches": 45, "range_cm-1": [0, 724], "kinetic_energy_percent": {"N": 41, "Mg": 26, "P": 26}}, {"branches": 18, "range_cm-1": [733, 1049], "kinetic_energy_percent": {"N": 71, "P": 29}}, {"branches": 6, "range_cm-1": [1082, 1178], "kinetic_energy_percent": {"N": 82, "P": 17}}], "zero_point_energy_meV_per_atom": 107.8, "vibrational_free_energy_meV_per_atom": {"50 K": 108, "100 K": 107, "200 K": 103, "298 K": 95, "600 K": 40, "1000 K": -81}, "vibrational_entropy_J_per_K_mol_atoms": {"50 K": 0.2, "100 K": 1.6, "200 K": 6.1, "298 K": 10.9, "600 K": 23.3, "1000 K": 34.6}, "isochoric_heat_capacity_J_per_K_mol_atoms": {"50 K": 0.7, "100 K": 3.7, "200 K": 9.8, "298 K": 14.2, "600 K": 20.8, "1000 K": 23.2}, "isochoric_specific_heat_at_298_K_J_per_g_K": 0.7, "mean_on_site_force_constant_N_per_m": {"Mg": 154, "P": 807, "O": 140, "N": 466}, "rms_displacement_along_one_axis_at_298_K_Å": {"Mg": 0.073, "P": 0.053, "O": 0.073, "N": 0.067}, "rms_displacement_along_one_axis_at_0_K_Å": {"Mg": 0.051, "P": 0.037, "O": 0.055, "N": 0.05}}, "ground_state": {"method": "r²SCAN", "program": "dft", "energy_above_hull_meV_per_atom": 0, "magnetic_order": "none"}, "notes_on_the_results": {"notes": ["The zone's boundary is listed only where a wave doubles the cell. The softest mode there has 47% of its kinetic energy on P, 40% on N and 13% on Mg, and moves the atoms mostly across the wavevector."]}, "run_times": {"this_property": ["r²SCAN single point, 9 runs (23 atoms, 32 k-points): 12 to 21 s each on 4 vCPUs (AMD EPYC), summing to 2.7 min.", "r²SCAN single point, 38 runs: from 11 s (46 atoms, 16 k-points) to 30 s (92 atoms, 8 k-points) on 16 vCPUs, summing to 11 min.", "r²SCAN DFPT permittivity and Born charges with their ground state (23 atoms, 32 k-points, further k-points of its own for the field's response): 13 s on 16 vCPUs (AMD EPYC).", "phonopy, phonon spectrum and thermal properties from given force constants (23 atoms): 5 s on 4 vCPUs (Intel Xeon).", "phonopy, phonon density of states from given force constants (23 atoms): 2 s on 4 vCPUs (Intel Xeon).", "phonopy, phonon dispersion from given force constants (23 atoms): 2 s on 4 vCPUs (Intel Xeon).", "Together these used 3.2 vCPU-hours."]}}